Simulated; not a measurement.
{"material": "Pnma PtSi(101) on C2/c VS₄(11-1)", "family": "metals on semiconductors and insulators", "design": {"substrate": "VS4", "film": "PtSi", "fit": 1}, "method": "One abrupt interface between two stoichiometric slabs in vacuum, at 0 K, with the film strained to the substrate. Indices are on the axes of each space group's standard setting. Each crystal was relaxed beforehand in r²SCAN+rVV10 in VASP. The learned potential PET-MAD ranked its faces and endings, and with D3 chose the arrangement, and but for magnetic metals and some other magnets set the film's thinning and inner displacements and each slab's far face, which DFT holds as they are. r²SCAN+rVV10 in our DFT code (PAW, 480 eV, dipole correction) relaxed up to 6 Å on each side of the interface, and the same atoms of each slab alone, for up to three pairs of endings. The values are those of the pair with the highest work of separation less the cost of its two cuts, which is the potential's less what the bare slabs gain in DFT. Band edges are those of the unstrained bulk crystals in HSE06, plus any spin–orbit shift from r²SCAN in VASP, lined up by the atoms' potentials in each slab's middle, and followed to the interface along any field there.", "check_against_measurements": {"summary": "The barriers were compared with published measurements on 249 pairs, whatever face was measured and with a pair's two barriers related by its measured gap, and were 0.45 eV off for electrons and 0.53 for holes (root mean square), with the largest misses on wide gaps. Their differences between two substrates under one metal beat predicting none, though for electrons only narrowly without the gaps of over 5 eV, but those between two metals on one substrate didn't: they were 0.44 eV off against 0.38, though 70% of those measured at 0.2 eV or more had the right sign. The works were compared with those of 62 pairs, mostly from liquid drops on ceramics or glass and then raised by 28% (the median by which the solid metals' calculated surface energies exceed their liquids' measured surface tensions), and were 0.76 J/m² too high on average, most of all on nitrides, SiC and diamond, and their differences were worse than predicting none (1.04 against 0.54 J/m²). The dipole is unchecked. Where two metals' barriers were calculated to differ by 0.65 eV or more, the measured difference was typically a third of that, so a ranking of metals is the calculation's, and may not hold in real contacts. The 25 electron barriers that were calculated at 0.6 eV or less, with 1.5 eV or more for holes, were 0.5 eV too low on average. About a fifth of the library was added after this comparison: most of its magnets, ordered alloys and semimetals, every crystal of over 24 atoms, and those with Pr, Nd or a noble gas. Eleven electron barriers with those metals, seven of them Cr's, were then 0.77 eV off, or 0.43 without Cr on BN, which was 2.2 eV too low. Three more were stopped unfinished.", "properties": {"electron barrier": {"bar": "missed, with an error in a change of substrate of 0.63 eV, against a bar of 0.40 and 1.31 for predicting no change", "least_change_taken_as_resolved": "0.65 eV"}, "hole barrier": {"bar": "missed, with an error in a change of substrate of 0.80 eV, against a bar of 0.40 and 1.71 for predicting no change", "least_change_taken_as_resolved": "0.8 eV"}}, "failed": {"a barrier's change between two metals on one substrate": "an error of 0.44 eV, against a bar of 0.40 and 0.38 for predicting no change", "work of separation": "an error in a change of 1.04 J/m², against a bar of 0.45 and 0.54 for predicting no change"}}, "known_limit": "Against measurements of liquid metals on crystals with a gap, this method's works of separation did worse than predicting no change. They are those of ideal, clean faces, and can be many times the measured ones, above all on diamond, SiC and nitrides.", "warnings": ["Nothing tests how far the two crystals would react in time, or whether this interface could be grown. Other faces, endings or oxygen contents can give very different values."], "substrate": {"formula": "VS4", "space_group": "C2/c", "lattice_lengths_A": [12.632, 10.431, 6.786], "face": "(11-1)", "cells_in_the_ending": 1, "outer_planes_before_relaxing": "S₃, S₂ at 0.6 Å, S₃ at 1.1 Å, V₄ at 1.9 Å", "on_the_relaxed_bare_face": "each element's outermost atom lies at a depth of 0.0 Å for S and 1.9 Å for V", "hse06_gap_eV": 1.56, "r2scan_rvv10_gap_without_spin_orbit_coupling_eV": 1.04, "spin_orbit_coupling_included": false, "bare_ionisation_energy_eV": 5.35, "bare_electron_affinity_eV": 3.8}, "film": {"formula": "PtSi", "space_group": "Pnma", "lattice_lengths_A": [5.611, 3.606, 5.932], "face": "(101)", "cells_in_the_ending": 1, "outer_planes_before_relaxing": "Pt₂Si, Si at 0.9 Å, Si at 1.7 Å, Pt₂Si at 2.5 Å", "on_the_relaxed_bare_face": "each element's outermost atom lies at a depth of 0.0 Å for Si and 0.1 Å for Pt", "note": "The lattice lengths are the unstrained crystal's, and the bare levels the strained film's.", "bare_work_function_eV": 5.13}, "fit": "5 cells of PtSi(101) on 2 of VS₄(11-1), with [10-1] along [1-10], in 147.7 Å² and 280 atoms; the film is strained by +2.3% and −2.0% in the plane and −0.1% along its normal", "values": {"electron_barrier_eV": 0.65, "hole_barrier_eV": 0.91, "work_of_separation_J_per_m2": 0.66, "shortest_distance_across_A": 2.33, "interface_dipole_eV": 0.69}, "standard_errors": {}, "definitions": {"electron_barrier_eV": "The substrate's conduction edge less the Fermi level.", "hole_barrier_eV": "The Fermi level less the substrate's valence edge.", "work_of_separation_J_per_m2": "The energy to part the interface into two relaxed slabs, with the film still strained.", "shortest_distance_across_A": "The shortest distance between an atom of the substrate and one of the film.", "interface_dipole_eV": "How far joining raises the film's levels against the substrate's, from where a common vacuum level puts them."}, "search": ["the learned potential PET-MAD, with D3's dispersion, relaxed 32 placings, and has a work of separation of 0.72 J/m² for this one", "VS₄ ends, before relaxing and in one cell of its face, in S₃, S₂ at 0.6 Å, S₃ at 1.1 Å, V₄ at 1.9 Å", "PtSi ends, before relaxing and in one cell of its face, in Pt₂Si, Si at 0.9 Å, Si at 1.7 Å, Pt₂Si at 2.5 Å"], "other_endings": [], "bonding": "shortest distance across 2.33 Å (Pt–S, the film's atom first); contacts within 1.17 times their covalent radii and 0.7 Å of both atoms' shortest: Pt–S 4.7 per nm² at 2.33–2.48 Å", "structure": {"cell_A": [[8.191, 0.0, 0.0], [0.771, 18.032, 0.0], [0.0, 0.0, 48.0]], "symbols": "S S S S S S S S V V V V S S S S S S S S S S S S S S S S V V V V S S S S S S S S S S S S S S S S V V V V S S S S S S S S S S S S S S S S V V V V S S S S S S S S S S S S S S S S V V V V S S S S S S S S S S S S S S S S V V V V S S S S S S S S S S S S S S S S V V V V S S S S S S S S S S S S S S S S V V V V S S S S S S S S Pt Pt Si Si Si Si Pt Pt Pt Pt Si Si Si Si Pt Pt Pt Pt Si Si Si Si Pt Pt Pt Pt Si Si Si Si Pt Pt Pt Pt Si Si Si Si Pt Pt Pt Pt Si Si Si Si Pt Pt Pt Pt Si Si Si Si Pt Pt Pt Pt Si Si Si Si Pt Pt Pt Pt Si Si Si Si Pt Pt Pt Pt Si Si Si Si Pt Pt Pt Pt Si Si Si Si Pt Pt Pt Pt Si Si Si Si Pt Pt Pt Pt Si Si Si Si Pt Pt Pt Pt Si Si Si Si Pt Pt Pt Pt Si Si Si Si Pt Pt", "substrate_atoms": 160, "positions_from_the_learned_potential_A": [[8.23, 4.47, 7.45], [1.7, 1.77, 7.44], [4.49, 8.75, 7.47], [3.17, 3.03, 8.03], [5.24, 5.63, 8.09], [7.13, 3.15, 8.51], [3.03, 7.84, 8.54], [7.68, 7.79, 8.55], [7.26, 5.57, 9.31], [1.18, 3.15, 9.31], [2.95, 1.05, 9.32], [5.44, 7.63, 9.34], [5.03, 5.41, 10.09], [1.48, 5.37, 10.09], [5.19, 1.03, 10.12], [7.47, 7.57, 10.56], [0.95, 1.18, 10.61], [8.23, 4.45, 11.17], [2.45, 2.43, 11.17], [4.46, 8.75, 11.19], [1.91, 7.7, 12.99], [3.53, 5.01, 13.0], [5.95, 3.01, 13.0], [5.02, 6.27, 13.54], [7.11, 8.91, 13.6], [0.79, 6.42, 14.07], [4.52, 2.08, 14.08], [0.98, 2.04, 14.11], [0.93, 8.84, 14.85], [3.04, 6.4, 14.85], [4.82, 4.32, 14.86], [6.93, 1.88, 14.86], [6.88, 8.68, 15.59], [3.34, 8.64, 15.63], [7.07, 4.29, 15.64], [0.75, 1.81, 16.11], [2.84, 4.45, 16.17], [1.91, 7.71, 16.71], [4.33, 5.71, 16.71], [5.95, 3.01, 16.72], [3.46, 1.95, 18.61], [5.47, 8.28, 18.62], [7.89, 6.27, 18.63], [6.57, 0.52, 19.16], [0.47, 3.16, 19.22], [2.34, 0.67, 19.69], [6.46, 5.34, 19.7], [2.92, 5.31, 19.74], [2.48, 3.09, 20.47], [4.59, 0.65, 20.47], [6.76, 7.58, 20.48], [0.67, 5.15, 20.49], [0.24, 2.93, 21.22], [4.89, 2.89, 21.25], [0.82, 7.56, 21.26], [2.68, 5.08, 21.74], [4.78, 7.71, 21.8], [3.46, 1.96, 22.33], [6.27, 8.97, 22.34], [7.89, 6.28, 22.35], [5.41, 5.26, 24.09], [7.03, 2.58, 24.23], [1.21, 0.51, 24.32], [0.38, 3.84, 24.68], [2.35, 6.37, 24.64], [4.35, 3.99, 25.27], [8.23, 8.56, 25.08], [4.63, 8.68, 25.13], [4.35, 6.43, 25.89], [6.6, 4.09, 26.0], [0.1, 1.96, 26.11], [2.44, 8.32, 25.95], [2.13, 6.09, 26.66], [6.79, 6.39, 26.67], [2.36, 1.81, 26.93], [4.46, 8.38, 27.15], [6.35, 2.32, 27.54], [5.35, 5.52, 27.82], [7.96, 3.57, 27.87], [1.01, 0.62, 27.91], [8.62, 13.49, 7.45], [2.08, 10.79, 7.44], [4.88, 17.77, 7.47], [3.56, 12.05, 8.03], [5.62, 14.65, 8.09], [7.51, 12.16, 8.51], [3.41, 16.86, 8.54], [8.06, 16.8, 8.55], [7.64, 14.58, 9.31], [1.56, 12.16, 9.31], [3.34, 10.07, 9.32], [5.82, 16.65, 9.34], [5.41, 14.42, 10.09], [1.87, 14.39, 10.09], [5.58, 10.05, 10.12], [7.86, 16.59, 10.56], [1.33, 10.19, 10.61], [8.62, 13.46, 11.17], [2.83, 11.45, 11.17], [4.84, 17.76, 11.19], [2.3, 16.72, 12.99], [3.92, 14.03, 13.0], [6.34, 12.02, 13.0], [5.41, 15.29, 13.54], [7.5, 17.92, 13.6], [1.18, 15.44, 14.07], [4.91, 11.09, 14.08], [1.37, 11.06, 14.11], [1.32, 17.85, 14.85], [3.43, 15.42, 14.85], [5.21, 13.33, 14.86], [7.32, 10.9, 14.86], [7.27, 17.69, 15.59], [3.73, 17.65, 15.63], [7.46, 13.31, 15.64], [1.13, 10.83, 16.11], [3.23, 13.46, 16.17], [2.3, 16.73, 16.71], [4.72, 14.72, 16.71], [6.34, 12.03, 16.72], [3.85, 10.97, 18.61], [5.85, 17.29, 18.62], [8.27, 15.29, 18.63], [6.96, 9.54, 19.16], [0.86, 12.17, 19.22], [2.73, 9.69, 19.69], [6.84, 14.36, 19.7], [3.3, 14.32, 19.74], [2.87, 12.1, 20.47], [4.98, 9.67, 20.47], [7.14, 16.6, 20.48], [1.06, 14.16, 20.49], [0.63, 11.94, 21.22], [5.27, 11.9, 21.25], [1.2, 16.58, 21.26], [3.07, 14.09, 21.74], [5.16, 16.73, 21.8], [3.85, 10.98, 22.33], [6.65, 17.99, 22.34], [8.27, 15.3, 22.35], [5.68, 14.28, 24.3], [7.31, 11.58, 24.18], [1.52, 9.56, 24.14], [0.62, 12.77, 24.87], [2.64, 15.43, 24.95], [4.52, 12.9, 25.25], [8.67, 17.71, 25.4], [5.1, 17.49, 25.37], [4.64, 15.33, 26.18], [6.77, 12.84, 26.1], [8.49, 10.72, 26.04], [2.92, 17.4, 26.22], [2.42, 15.2, 26.99], [7.11, 15.03, 27.05], [2.46, 10.6, 26.99], [4.9, 17.25, 27.59], [6.49, 10.81, 27.36], [5.56, 13.98, 27.86], [8.07, 11.99, 27.96], [1.23, 9.15, 27.81], [1.52, 1.21, 40.47], [6.24, 17.41, 40.43], [3.81, 17.36, 40.56], [8.62, 17.42, 39.91], [5.83, 1.16, 39.0], [2.39, 1.17, 38.33], [8.14, 1.15, 38.08], [4.66, 17.36, 38.05], [5.73, 1.12, 36.55], [2.29, 17.29, 36.49], [8.07, 17.32, 36.37], [4.67, 17.35, 35.67], [1.91, 1.05, 34.9], [6.72, 1.09, 34.24], [4.29, 1.1, 34.09], [0.86, 17.3, 34.03], [1.91, 1.05, 32.55], [6.61, 17.26, 32.5], [4.18, 17.21, 32.27], [0.75, 17.23, 31.61], [6.23, 0.98, 30.71], [2.93, 1.1, 30.28], [0.49, 0.97, 30.16], [5.13, 17.23, 30.06], [1.67, 4.81, 40.47], [5.62, 2.98, 40.43], [3.19, 2.94, 40.56], [8.0, 3.0, 39.91], [5.99, 4.77, 39.0], [2.55, 4.78, 38.33], [8.29, 4.76, 38.08], [4.04, 2.93, 38.05], [5.89, 4.73, 36.55], [1.68, 2.86, 36.49], [7.45, 2.89, 36.37], [4.05, 2.92, 35.67], [2.06, 4.66, 34.9], [6.86, 4.73, 34.21], [4.45, 4.73, 34.05], [0.25, 2.9, 34.05], [1.99, 4.65, 32.47], [6.04, 2.79, 32.54], [3.59, 2.86, 32.32], [0.16, 2.79, 31.64], [6.35, 4.58, 30.83], [2.88, 4.57, 30.06], [0.46, 4.51, 30.02], [4.52, 2.86, 30.16], [1.83, 8.42, 40.47], [5.78, 6.59, 40.43], [3.34, 6.55, 40.56], [8.15, 6.61, 39.91], [6.14, 8.37, 39.0], [2.7, 8.39, 38.33], [8.45, 8.37, 38.08], [4.2, 6.54, 38.05], [6.04, 8.33, 36.55], [1.83, 6.47, 36.49], [7.61, 6.5, 36.37], [4.21, 6.53, 35.67], [2.22, 8.26, 34.9], [7.02, 8.29, 34.23], [4.59, 8.31, 34.07], [0.38, 6.48, 33.98], [2.2, 8.27, 32.49], [6.18, 6.49, 32.41], [3.72, 6.4, 32.23], [0.32, 6.45, 31.47], [6.52, 8.26, 30.62], [3.25, 8.23, 30.17], [0.78, 8.29, 30.03], [4.62, 6.24, 30.03], [1.98, 12.02, 40.47], [5.93, 10.19, 40.43], [3.5, 10.15, 40.56], [8.31, 10.21, 39.91], [6.3, 11.98, 39.0], [2.86, 11.99, 38.33], [8.6, 11.97, 38.08], [4.35, 10.14, 38.05], [6.2, 11.94, 36.55], [1.99, 10.08, 36.49], [7.76, 10.1, 36.37], [4.36, 10.13, 35.67], [2.37, 11.87, 34.9], [7.16, 11.92, 34.22], [4.74, 11.93, 34.05], [0.55, 10.08, 34.04], [2.29, 11.84, 32.5], [6.33, 10.01, 32.53], [3.88, 10.04, 32.28], [0.46, 10.05, 31.6], [6.61, 11.83, 30.87], [3.22, 11.87, 30.08], [0.78, 11.9, 30.12], [4.81, 10.09, 30.13], [2.14, 15.63, 40.47], [6.08, 13.8, 40.43], [3.65, 13.76, 40.56], [8.46, 13.82, 39.91], [6.45, 15.59, 39.0], [3.01, 15.6, 38.33], [8.76, 15.58, 38.08], [4.51, 13.75, 38.05], [6.35, 15.55, 36.55], [2.14, 13.68, 36.49], [7.92, 13.71, 36.37], [4.52, 13.74, 35.67], [2.52, 15.47, 34.9], [7.32, 15.54, 34.23], [4.9, 15.55, 34.08], [0.69, 13.7, 34.03], [2.5, 15.47, 32.54], [6.45, 13.71, 32.49], [4.0, 13.61, 32.24], [0.6, 13.71, 31.62], [6.81, 15.48, 30.69], [3.41, 15.49, 30.15], [0.97, 15.44, 30.12], [4.94, 13.59, 30.07]], "relaxed_positions_A": [[8.23, 4.47, 7.45], [1.7, 1.77, 7.44], [4.49, 8.75, 7.47], [3.17, 3.03, 8.03], [5.24, 5.63, 8.09], [7.13, 3.15, 8.51], [3.03, 7.84, 8.54], [7.68, 7.79, 8.55], [7.26, 5.57, 9.31], [1.18, 3.15, 9.31], [2.95, 1.05, 9.32], [5.44, 7.63, 9.34], [5.03, 5.41, 10.09], [1.48, 5.37, 10.09], [5.19, 1.03, 10.12], [7.47, 7.57, 10.56], [0.95, 1.18, 10.61], [8.23, 4.45, 11.17], [2.45, 2.43, 11.17], [4.46, 8.75, 11.19], [1.91, 7.7, 12.99], [3.53, 5.01, 13.0], [5.95, 3.01, 13.0], [5.02, 6.27, 13.54], [7.11, 8.91, 13.6], [0.79, 6.42, 14.07], [4.52, 2.08, 14.08], [0.98, 2.04, 14.11], [0.93, 8.84, 14.85], [3.04, 6.4, 14.85], [4.82, 4.32, 14.86], [6.93, 1.88, 14.86], [6.88, 8.68, 15.59], [3.34, 8.64, 15.63], [7.07, 4.29, 15.64], [0.75, 1.81, 16.11], [2.84, 4.45, 16.17], [1.91, 7.71, 16.71], [4.33, 5.71, 16.71], [5.95, 3.01, 16.72], [3.46, 1.95, 18.61], [5.47, 8.28, 18.62], [7.89, 6.27, 18.63], [6.57, 0.52, 19.16], [0.47, 3.16, 19.22], [2.34, 0.67, 19.69], [6.46, 5.34, 19.7], [2.92, 5.31, 19.74], [2.48, 3.09, 20.47], [4.59, 0.65, 20.47], [6.76, 7.58, 20.48], [0.67, 5.15, 20.49], [0.24, 2.93, 21.22], [4.89, 2.89, 21.25], [0.82, 7.56, 21.26], [2.68, 5.08, 21.74], [4.78, 7.71, 21.8], [3.46, 1.96, 22.33], [6.27, 8.97, 22.34], [7.89, 6.28, 22.35], [5.39, 5.24, 24.11], [7.02, 2.59, 24.27], [1.19, 0.55, 24.33], [0.35, 3.86, 24.69], [2.34, 6.38, 24.69], [4.32, 3.99, 25.3], [8.25, 8.55, 25.12], [4.64, 8.68, 25.15], [4.37, 6.44, 25.91], [6.58, 4.11, 26.02], [0.13, 1.98, 26.12], [2.45, 8.35, 25.98], [2.15, 6.12, 26.7], [6.8, 6.41, 26.63], [2.39, 1.85, 26.89], [4.49, 8.4, 27.17], [6.41, 2.31, 27.53], [5.38, 5.53, 27.83], [8.0, 3.61, 27.88], [1.06, 0.67, 27.95], [8.62, 13.49, 7.45], [2.08, 10.79, 7.44], [4.88, 17.77, 7.47], [3.56, 12.05, 8.03], [5.62, 14.65, 8.09], [7.51, 12.16, 8.51], [3.41, 16.86, 8.54], [8.06, 16.8, 8.55], [7.64, 14.58, 9.31], [1.56, 12.16, 9.31], [3.34, 10.07, 9.32], [5.82, 16.65, 9.34], [5.41, 14.42, 10.09], [1.87, 14.39, 10.09], [5.58, 10.05, 10.12], [7.86, 16.59, 10.56], [1.33, 10.19, 10.61], [8.62, 13.46, 11.17], [2.83, 11.45, 11.17], [4.84, 17.76, 11.19], [2.3, 16.72, 12.99], [3.92, 14.03, 13.0], [6.34, 12.02, 13.0], [5.41, 15.29, 13.54], [7.5, 17.92, 13.6], [1.18, 15.44, 14.07], [4.91, 11.09, 14.08], [1.37, 11.06, 14.11], [1.32, 17.85, 14.85], [3.43, 15.42, 14.85], [5.21, 13.33, 14.86], [7.32, 10.9, 14.86], [7.27, 17.69, 15.59], [3.73, 17.65, 15.63], [7.46, 13.31, 15.64], [1.13, 10.83, 16.11], [3.23, 13.46, 16.17], [2.3, 16.73, 16.71], [4.72, 14.72, 16.71], [6.34, 12.03, 16.72], [3.85, 10.97, 18.61], [5.85, 17.29, 18.62], [8.27, 15.29, 18.63], [6.96, 9.54, 19.16], [0.86, 12.17, 19.22], [2.73, 9.69, 19.69], [6.84, 14.36, 19.7], [3.3, 14.32, 19.74], [2.87, 12.1, 20.47], [4.98, 9.67, 20.47], [7.14, 16.6, 20.48], [1.06, 14.16, 20.49], [0.63, 11.94, 21.22], [5.27, 11.9, 21.25], [1.2, 16.58, 21.26], [3.07, 14.09, 21.74], [5.16, 16.73, 21.8], [3.85, 10.98, 22.33], [6.65, 17.99, 22.34], [8.27, 15.3, 22.35], [5.7, 14.24, 24.33], [7.33, 11.58, 24.24], [1.53, 9.57, 24.17], [0.63, 12.78, 24.91], [2.7, 15.49, 24.92], [4.52, 12.92, 25.3], [8.7, 17.72, 25.44], [5.16, 17.52, 25.38], [4.68, 15.36, 26.18], [6.78, 12.88, 26.14], [8.52, 10.73, 26.09], [2.95, 17.44, 26.21], [2.44, 15.25, 26.99], [7.15, 15.07, 27.03], [2.48, 10.62, 27.04], [4.9, 17.28, 27.58], [6.51, 10.85, 27.36], [5.59, 14.04, 27.89], [8.1, 12.03, 28.0], [1.25, 9.16, 27.86], [1.47, 1.18, 40.5], [6.19, 17.39, 40.45], [3.76, 17.34, 40.58], [8.57, 17.4, 39.93], [5.78, 1.14, 39.02], [2.35, 1.15, 38.35], [8.09, 1.13, 38.1], [4.61, 17.34, 38.07], [5.68, 1.1, 36.57], [2.24, 17.27, 36.51], [8.02, 17.3, 36.39], [4.62, 17.32, 35.7], [1.86, 1.03, 34.92], [6.7, 1.09, 34.26], [4.26, 1.09, 34.13], [0.85, 17.29, 34.06], [1.94, 1.01, 32.57], [6.6, 17.28, 32.54], [4.19, 17.15, 32.27], [0.74, 17.2, 31.65], [6.26, 0.96, 30.73], [2.95, 1.04, 30.29], [0.53, 0.92, 30.21], [5.11, 17.16, 30.05], [1.63, 4.79, 40.5], [5.57, 2.96, 40.45], [3.14, 2.92, 40.58], [7.95, 2.98, 39.93], [5.94, 4.75, 39.02], [2.5, 4.76, 38.35], [8.24, 4.74, 38.1], [3.99, 2.91, 38.07], [5.84, 4.71, 36.57], [1.63, 2.84, 36.51], [7.4, 2.87, 36.39], [4.0, 2.9, 35.7], [2.01, 4.63, 34.92], [6.84, 4.71, 34.23], [4.44, 4.7, 34.09], [0.24, 2.88, 34.05], [2.0, 4.63, 32.51], [6.01, 2.78, 32.56], [3.58, 2.83, 32.35], [0.14, 2.78, 31.63], [6.36, 4.56, 30.87], [2.88, 4.55, 30.04], [0.47, 4.53, 30.05], [4.49, 2.82, 30.19], [1.78, 8.4, 40.5], [5.73, 6.57, 40.45], [3.29, 6.52, 40.58], [8.1, 6.58, 39.93], [6.09, 8.35, 39.02], [2.65, 8.37, 38.35], [8.4, 8.34, 38.1], [4.15, 6.52, 38.07], [5.99, 8.31, 36.57], [1.78, 6.45, 36.51], [7.56, 6.48, 36.39], [4.16, 6.51, 35.7], [2.17, 8.24, 34.92], [7.0, 8.3, 34.25], [4.57, 8.3, 34.11], [0.37, 6.47, 34.0], [2.23, 8.24, 32.53], [6.16, 6.49, 32.44], [3.72, 6.36, 32.27], [0.3, 6.44, 31.5], [6.57, 8.27, 30.67], [3.27, 8.19, 30.2], [0.83, 8.29, 30.08], [4.6, 6.2, 30.07], [1.93, 12.0, 40.5], [5.88, 10.17, 40.45], [3.45, 10.13, 40.58], [8.26, 10.19, 39.93], [6.25, 11.96, 39.02], [2.81, 11.97, 38.35], [8.55, 11.95, 38.1], [4.3, 10.12, 38.07], [6.15, 11.92, 36.57], [1.94, 10.05, 36.51], [7.71, 10.08, 36.39], [4.31, 10.11, 35.7], [2.32, 11.85, 34.92], [7.13, 11.92, 34.24], [4.71, 11.91, 34.09], [0.54, 10.08, 34.05], [2.31, 11.84, 32.53], [6.3, 10.03, 32.56], [3.88, 10.03, 32.31], [0.44, 10.06, 31.62], [6.63, 11.84, 30.9], [3.23, 11.82, 30.06], [0.81, 11.91, 30.15], [4.79, 10.01, 30.17], [2.09, 15.61, 40.5], [6.03, 13.78, 40.45], [3.6, 13.74, 40.58], [8.41, 13.8, 39.93], [6.4, 15.57, 39.02], [2.96, 15.58, 38.35], [8.71, 15.56, 38.1], [4.46, 13.73, 38.07], [6.3, 15.52, 36.57], [2.09, 13.66, 36.51], [7.87, 13.69, 36.39], [4.47, 13.72, 35.7], [2.48, 15.45, 34.92], [7.3, 15.53, 34.25], [4.89, 15.53, 34.14], [0.66, 13.68, 34.05], [2.52, 15.44, 32.58], [6.43, 13.71, 32.51], [4.0, 13.6, 32.26], [0.58, 13.74, 31.63], [6.84, 15.5, 30.71], [3.4, 15.42, 30.08], [1.0, 15.45, 30.15], [4.92, 13.5, 30.08]], "largest_force_eV_per_A": 0.066}, "run_times": ["structure search with the learned potential PET-MAD and D3 (280 atoms): 673 s on 16 vCPUs (AMD EPYC).", "r²SCAN+rVV10 potentials and edges of a bulk crystal in our DFT code (20 atoms): 10 s on 16 vCPUs (AMD EPYC).", "HSE06 band edges of a bulk crystal in our DFT code (20 atoms): 15 s on 16 vCPUs (AMD EPYC).", "r²SCAN+rVV10 relaxation of a slab in our DFT code, 3 runs (120 to 280 atoms): 168 to 1,362 s each on 16 vCPUs (AMD EPYC).", "r²SCAN+rVV10 single point of a slab in our DFT code (280 atoms): 561 s on 60 vCPUs (Intel Xeon).", "r²SCAN+rVV10 single point of a slab in our DFT code, 2 runs (120 to 160 atoms): 113 to 162 s each on 16 vCPUs (AMD EPYC, Intel Xeon)."]}